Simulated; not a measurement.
{"property": "how strain changes a point defect's energies", "host": "bixbyite Sc2O3", "formula": "Sc2O3", "defect": "Zr on a site of Sc paired with a vacancy of O", "symbol": "Zr_Sc–v_O", "method": "Plane-wave PAW DFT, in a supercell of 160 sites with one k-point away from Γ, Gaussian smearing of 0.01 eV and no symmetry, at 0 K and without vibrations, dispersion or spin–orbit coupling. Each charge starts from its own lowest site, structure and spin, which a search of many sites, rebonded shapes and random moves had found in r²SCAN and HSE06, without strain and with an older build. HSE06 relaxed the atoms to 0.005 eV/Å without strain, and to 0.01 at each strain of the series. DD-r²SCAN and r²SCAN each moved the atoms again, without strain. Each method has its own lattice and elastic constants, and its cutoff's middle is 510 eV in HSE06, 570 eV in DD-r²SCAN and 570 eV in r²SCAN. DD-r²SCAN is a dielectric-dependent global hybrid on r²SCAN, whose 23.5% of exact exchange is the inverse of r²SCAN's optical permittivity. Each relaxed cell was searched for lower electronic states, with an open shell's net spin held. A strained one starts from the unstrained structure and magnetic order, so another form may come lower under strain. Dipoles come from the stress less the perfect supercell's, averaged over the defect's own symmetry. Charged formation energies have Kumagai and Oba's correction, with r²SCAN's static permittivity and its slope in the strain. Their dipoles take the band edge's own slope, in place of the program's estimated offset.", "known_error": "Against measurements, and as a share of their mean size, HSE06 missed the volumes of 12 dopants in Si, Ge, GaAs and diamond by 20% on average, the pressure shifts of 16 levels in Si, Ge, GaAs and InP by 19%, and the traceless dipoles of 6 defects in Si and diamond by 26%, with every clear sign right. Most of those levels' shifts are largely the band's own. No other host was checked, and so no oxide or nitride.", "definitions": "Strain and stress are positive in tension. The conventional cell's a lies along x and its b in the plane of x and y, and tensors are listed as xx, yy, zz, yz, xz and xy. The elastic dipole is minus the formation energy's slope in the strain, with the atoms' chemical potentials fixed. The relaxation volume is that energy's slope in the pressure, where 1 Å³ is 6.24 meV/GPa. It's the crystal's change of volume at a fixed number of sites. An atom's listed neighbours are only its nearest, and may leave out bonds that are over about a tenth longer. So these volumes and the series leave out the new site that a vacancy's atom may take elsewhere, which its formation volume and enthalpy would include. A charged defect's values depend on where its electrons go, and have the Fermi level tied to the valence band's top unless they name the conduction band. Where a strain splits either edge, dipoles and slopes take its mean, while the series takes the highest valence state and the lowest conduction one. Under biaxial strain the crystal is a film on the named plane with a free face, and under uniaxial stress a bar along the named direction with free sides, both by linear elasticity. Slopes are for the printed orientation under each equivalent plane or direction. The series takes at each sign the one that lowers the energy most, as if the defect could turn. Each charge is oriented and turned by itself, so the difference of two charges' printed slopes needn't be a level's. The values hold only for the printed form and its copies under the host's symmetry. Any form on an unlike site or along an unlike bond wasn't strained, though it can lie close in energy and have slopes of the other sign.", "notes": ["By the search it can also take the charge -2, +2 and +3, at which it wasn't strained.", "All the methods share a supercell and k-point that needn't have the host's symmetry. Where an unpaired electron has nearly equal orbitals to choose from, that can pick one or turn the dipole."], "host_crystal": {"space_group": "Ia-3", "a_b_c_Å": {"HSE06": [9.825, 9.825, 9.825], "DD-r²SCAN": [9.799, 9.799, 9.799], "r²SCAN": [9.834, 9.834, 9.834]}, "volume_per_atom_Å3": {"HSE06": 11.85, "DD-r²SCAN": 11.76, "r²SCAN": 11.89}, "bulk_modulus_GPa": {"HSE06": 182, "DD-r²SCAN": 192, "r²SCAN": 182}, "elastic_constants_in_HSE06_GPa": {"C11": 292, "C12": 128, "C44": 95}, "band_gap_eV": {"HSE06": 5.71, "DD-r²SCAN": 6.73, "r²SCAN": 4.44}, "gap_under_pressure_meV_per_GPa": {"HSE06": 8.1, "DD-r²SCAN": 8.1, "r²SCAN": 8.3}, "dipole_to_add_per_unit_charge_for_the_conduction_band_in_HSE06_eV": [1.5, 1.5, 1.5, 0.0, 0.0, 0.0]}, "states": [{"charge": 1, "net_spin_μB": 0, "structure_in_HSE06": {"point_group_within_0.1_Å": "1", "in_words": "One Zr has 5 O at 2.05 to 2.14 Å, and lies on a site of Sc, which in the perfect crystal has 6 neighbours at a mean 2.12 Å. A site of O, which in the perfect crystal has 4 neighbours at a mean 2.12 Å, is empty, with 3 Sc at 2.11 to 2.20 Å and 1 Zr at 2.17 Å from its middle.", "nearest_atoms_Å": ["Zr -0.66 -0.37 0.78", "O -1.55 -1.86 -0.32", "O 0.30 -1.87 1.80", "O -1.91 0.39 2.26", "Sc 2.19 -0.73 -1.73", "O -1.98 0.80 -0.42", "O 0.75 0.80 1.89", "Sc -0.66 1.81 -1.75", "Sc 1.85 1.79 0.41"]}, "Bader_charges_and_volumes_in_HSE06": "Zr +1.75 e and 19.1 Å³; the perfect host's O -1.43 e and 14.1 Å³; the perfect host's Sc +2.14 e and 8.4 Å³", "elastic_dipole_eV": {"HSE06": [1.0, 1.8, 2.4, 0.1, 0.5, -0.5], "DD-r²SCAN": [1.2, 2.0, 2.6, 0.2, 0.7, -0.5], "r²SCAN": [1.4, 2.2, 2.8, 0.2, 0.7, -0.5]}, "relaxation_volume_Å3": {"HSE06": 1.5, "DD-r²SCAN": 1.6, "r²SCAN": 1.9}, "relaxation_volume_with_the_Fermi_level_at_the_conduction_band_Å3": {"HSE06": 2.8, "DD-r²SCAN": 2.9, "r²SCAN": 3.2}, "slopes_of_the_formation_energy": {"meV_per_%_of_biaxial_strain": {"(0 0 1)": {"HSE06": -8, "DD-r²SCAN": -9, "r²SCAN": -11}, "(0 1 0)": {"HSE06": -18, "DD-r²SCAN": -20, "r²SCAN": -22}, "(1 0 0)": {"HSE06": -33, "DD-r²SCAN": -35, "r²SCAN": -37}}, "meV_per_%_of_strain_under_uniaxial_stress": {"[1 1 0]": {"HSE06": 4, "DD-r²SCAN": 3, "r²SCAN": 2}, "[1 -1 0]": {"HSE06": -10, "DD-r²SCAN": -10, "r²SCAN": -11}, "[1 0 -1]": {"HSE06": -1, "DD-r²SCAN": 1, "r²SCAN": 0}, "[1 0 1], [0 1 1]": {"HSE06": -14, "DD-r²SCAN": -16, "r²SCAN": -17}, "[0 1 -1]": {"HSE06": -11, "DD-r²SCAN": -11, "r²SCAN": -12}}}}, {"charge": 0, "net_spin_μB": 1, "structure_in_HSE06": {"point_group_within_0.04_Å": "1", "in_words": "One Zr has 5 O at 2.07 to 2.24 Å, and lies on a site of Sc, which in the perfect crystal has 6 neighbours at a mean 2.12 Å. A site of O, which in the perfect crystal has 4 neighbours at a mean 2.12 Å, is empty, with 1 Zr at 1.99 Å and 3 Sc at 2.13 to 2.18 Å from its middle. The largest moments, in μB, are 0.47 on Zr.", "nearest_atoms_Å": ["Zr -0.44 0.72 -0.53", "O -1.46 -0.73 -1.60", "O 0.89 1.92 0.62", "Sc -0.54 -1.99 1.92", "Sc 1.97 -1.99 -0.25", "O 0.79 1.57 -2.08", "O -1.79 1.52 0.99", "Sc 1.63 0.44 1.95", "O -1.89 1.95 -1.70"]}, "Bader_charges_and_volumes_in_HSE06": "Zr +1.44 e and 20.6 Å³", "elastic_dipole_eV": {"HSE06": [3.3, 1.4, 1.7, 0.7, -1.0, 0.0], "DD-r²SCAN": [3.5, 1.5, 1.9, 0.9, -1.0, 0.2], "r²SCAN": [3.7, 1.6, 2.0, 0.8, -0.9, 0.0]}, "relaxation_volume_Å3": {"HSE06": 1.8, "DD-r²SCAN": 1.9, "r²SCAN": 2.1}, "slopes_of_the_formation_energy": {"meV_per_%_of_biaxial_strain": {"(0 0 1)": {"HSE06": -32, "DD-r²SCAN": -33, "r²SCAN": -35}, "(0 1 0)": {"HSE06": -37, "DD-r²SCAN": -41, "r²SCAN": -42}, "(1 0 0)": {"HSE06": -2, "DD-r²SCAN": -3, "r²SCAN": -4}}, "meV_per_%_of_strain_under_uniaxial_stress": {"[1 1 0], [1 -1 0]": {"HSE06": -12, "DD-r²SCAN": -13, "r²SCAN": -13}, "[1 0 -1]": {"HSE06": -26, "DD-r²SCAN": -28, "r²SCAN": -28}, "[1 0 1]": {"HSE06": -2, "DD-r²SCAN": -4, "r²SCAN": -4}, "[0 1 -1]": {"HSE06": 8, "DD-r²SCAN": 10, "r²SCAN": 8}, "[0 1 1]": {"HSE06": -9, "DD-r²SCAN": -12, "r²SCAN": -11}}}}, {"charge": -1, "net_spin_μB": 0, "structure_in_HSE06": {"point_group_within_0.1_Å": "1", "in_words": "One Zr has 3 O at 2.08 to 2.13 Å and 2 O at 2.28 to 2.31 Å, and lies 0.20 Å from a site of Sc, which in the perfect crystal has 6 neighbours at a mean 2.12 Å. A site of O, which in the perfect crystal has 4 neighbours at a mean 2.12 Å, is empty, with 1 Zr at 1.96 Å and 3 Sc at 2.06 to 2.17 Å from its middle.", "nearest_atoms_Å": ["Zr -0.40 0.70 -0.56", "Sc 1.86 -1.89 -0.25", "O -1.57 -0.69 -1.56", "Sc -0.58 -1.97 1.95", "O 0.74 1.65 -2.09", "O 0.85 1.95 0.63", "Sc 1.57 0.46 1.97", "O -1.93 1.97 -1.68", "O -1.84 1.54 1.04"]}, "Bader_charges_and_volumes_in_HSE06": "Zr +1.12 e and 21.9 Å³", "elastic_dipole_eV": {"HSE06": [6.3, 3.8, 3.4, -0.1, -1.3, -1.1], "DD-r²SCAN": [6.6, 4.0, 3.6, 0.1, -1.3, -1.2], "r²SCAN": [6.6, 3.9, 3.6, -0.1, -1.4, -1.1]}, "relaxation_volume_Å3": {"HSE06": 4.0, "DD-r²SCAN": 4.0, "r²SCAN": 4.1}, "relaxation_volume_with_the_Fermi_level_at_the_conduction_band_Å3": {"HSE06": 2.7, "DD-r²SCAN": 2.6, "r²SCAN": 2.8}, "slopes_of_the_formation_energy": {"meV_per_%_of_biaxial_strain": {"(0 0 1)": {"HSE06": -71, "DD-r²SCAN": -75, "r²SCAN": -73}, "(0 1 0)": {"HSE06": -64, "DD-r²SCAN": -67, "r²SCAN": -66}, "(1 0 0)": {"HSE06": -17, "DD-r²SCAN": -16, "r²SCAN": -15}}, "meV_per_%_of_strain_under_uniaxial_stress": {"[1 1 0]": {"HSE06": -13, "DD-r²SCAN": -14, "r²SCAN": -15}, "[1 -1 0], [1 0 -1]": {"HSE06": -41, "DD-r²SCAN": -42, "r²SCAN": -41}, "[1 0 1], [0 1 -1]": {"HSE06": -8, "DD-r²SCAN": -7, "r²SCAN": -8}, "[0 1 1]": {"HSE06": -5, "DD-r²SCAN": -7, "r²SCAN": -5}}}}], "levels": [{"transition": "(+1/0)", "notes": ["These charges' lowest forms are different centres, on unlike sites, along unlike axes or with their parts exchanged. So this level and its shifts hold only if the defect can move from one to the other."], "above_the_valence_band_eV": {"HSE06": 4.88, "DD-r²SCAN": 5.4, "r²SCAN": 4.03}, "growth_of_its_distance_from_the_valence_band_meV_per_GPa": {"HSE06": 2, "DD-r²SCAN": 2, "r²SCAN": 2}, "growth_of_its_distance_from_the_conduction_band_meV_per_GPa": {"HSE06": 6, "DD-r²SCAN": 6, "r²SCAN": 7}}, {"transition": "(0/-1)", "above_the_valence_band_eV": {"HSE06": 5.28, "DD-r²SCAN": 5.97, "r²SCAN": 4.43}, "growth_of_its_distance_from_the_valence_band_meV_per_GPa": {"HSE06": 13, "DD-r²SCAN": 13, "r²SCAN": 12}, "growth_of_its_distance_from_the_conduction_band_meV_per_GPa": {"HSE06": -5, "DD-r²SCAN": -4, "r²SCAN": -4}}], "agreement_of_the_methods": "Each of the defect's volumes and slopes has 3 methods. Of the 26 that aren't close to zero, they agree on every sign, and their range is a median 11% of the largest size. They agree on the order of the charges' volumes.", "series_in_HSE06": {"hydrostatic_pressure": {"volume_change_%": [-1.5, 0.0, 1.5], "pressure_GPa": [2.83, 0.0, -2.64], "band_gap_eV": [5.734, 5.712, 5.69], "charge_+1": {"change_in_formation_energy_meV": [24, 0, -28], "the_same_at_the_conduction_band_meV": [46, 0, -51], "mean_distance_from_Zr_to_its_5_nearest_O_Å": [2.086, 2.093, 2.1], "mean_distance_from_an_empty_site_of_O_to_its_neighbours_Å": [2.148, 2.165, 2.181]}, "charge_0": {"change_in_formation_energy_meV": [30, 0, -33], "mean_distance_from_Zr_to_its_5_nearest_O_Å": [2.146, 2.154, 2.161], "mean_distance_from_an_empty_site_of_O_to_its_neighbours_Å": [2.092, 2.108, 2.124]}, "charge_-1": {"change_in_formation_energy_meV": [66, 0, -70], "mean_distance_from_Zr_to_its_5_nearest_O_Å": [2.178, 2.187, 2.195], "mean_distance_from_an_empty_site_of_O_to_its_neighbours_Å": [2.062, 2.077, 2.092]}, "(+1/0)_between_different_centres_above_the_valence_band_eV": [4.888, 4.883, 4.878], "(0/-1)_above_the_valence_band_eV": [5.32, 5.284, 5.247]}, "biaxial_strain_on_(0 0 1)_unless_another_is_named": {"strain_%": [-2.0, -1.0, 0.0, 1.0, 2.0], "stress_GPa": [-6.55, -3.17, 0.0, 2.97, 5.76], "volume_change_per_unit_strain": 1.13, "band_gap_eV": [5.673, 5.697, 5.712, 5.649, 5.582], "rise_of_the_valence_top_beyond_its_mean_slope_meV": [67, 31, 0, 46, 92], "charge_+1": {"plane": ["(0 0 1)", "(0 0 1)", null, "(1 0 0)", "(1 0 0)"], "change_in_formation_energy_meV": [67, 34, 0, 10, 13], "the_same_at_the_conduction_band_meV": [28, 19, 0, -54, -117], "mean_distance_from_Zr_to_its_5_nearest_O_Å": [2.083, 2.088, 2.093, 2.098, 2.104], "mean_distance_from_an_empty_site_of_O_to_its_neighbours_Å": [2.14, 2.152, 2.165, 2.174, 2.183]}, "charge_0": {"plane": ["(1 0 0)", "(1 0 0)", null, "(0 1 0)", "(0 1 0)"], "change_in_formation_energy_meV": [-10, -2, 0, -39, -80], "mean_distance_from_Zr_to_its_5_nearest_O_Å": [2.144, 2.149, 2.154, 2.16, 2.167], "mean_distance_from_an_empty_site_of_O_to_its_neighbours_Å": [2.082, 2.095, 2.108, 2.115, 2.123]}, "charge_-1": {"plane": ["(1 0 0)", "(1 0 0)", null, "(0 0 1)", "(0 0 1)"], "change_in_formation_energy_meV": [-47, -16, 0, -119, -241], "mean_distance_from_Zr_to_its_5_nearest_O_Å": [2.179, 2.183, 2.187, 2.194, 2.202], "mean_distance_from_an_empty_site_of_O_to_its_neighbours_Å": [2.052, 2.064, 2.077, 2.09, 2.103]}, "(+1/0)_between_different_centres_above_the_valence_band_eV": [4.805, 4.847, 4.883, 4.834, 4.79], "(0/-1)_above_the_valence_band_eV": [5.247, 5.269, 5.284, 5.203, 5.122]}, "uniaxial_stress_along_[1 1 0]_unless_another_is_named": {"strain_%": [-1.0, 0.0, 1.0], "stress_GPa": [-2.39, 0.0, 2.29], "volume_change_per_unit_strain": 0.43, "band_gap_eV": [5.704, 5.712, 5.688], "rise_of_the_valence_top_beyond_its_mean_slope_meV": [15, 0, 18], "charge_+1": {"direction": ["[1 1 0]", null, "[0 1 1]"], "change_in_formation_energy_meV": [10, 0, 2], "the_same_at_the_conduction_band_meV": [2, 0, -22], "mean_distance_from_Zr_to_its_5_nearest_O_Å": [2.092, 2.093, 2.096], "mean_distance_from_an_empty_site_of_O_to_its_neighbours_Å": [2.165, 2.165, 2.169]}, "charge_0": {"direction": ["[0 1 -1]", null, "[1 0 -1]"], "change_in_formation_energy_meV": [-10, 0, -27], "mean_distance_from_Zr_to_its_5_nearest_O_Å": [2.153, 2.154, 2.156], "mean_distance_from_an_empty_site_of_O_to_its_neighbours_Å": [2.099, 2.108, 2.11]}, "charge_-1": {"direction": ["[0 1 1]", null, "[1 -1 0]"], "change_in_formation_energy_meV": [-12, 0, -59], "mean_distance_from_Zr_to_its_5_nearest_O_Å": [2.183, 2.187, 2.188], "mean_distance_from_an_empty_site_of_O_to_its_neighbours_Å": [2.076, 2.077, 2.083]}, "(+1/0)_between_different_centres_above_the_valence_band_eV": [4.863, 4.883, 4.853], "(0/-1)_above_the_valence_band_eV": [5.282, 5.284, 5.252]}}, "run_times": ["HSE06 relaxation and search for lower states of the perfect supercell, in the DFT code (160 atoms): 33 s on one H200.", "HSE06 relaxation and search for lower states, in the DFT code, 3 runs (159 atoms): 37 to 54 s each on one H100.", "HSE06 relaxations and searches for lower states under strain of the perfect supercell, in the DFT code, 9 runs (160 atoms): 60 to 115 s each on one H200.", "HSE06 relaxations and searches for lower states under strain, in the DFT code, 3 runs (159 atoms): 234 to 345 s each on one H100.", "DD-r²SCAN relaxation and search for lower states of the perfect supercell, in the DFT code (160 atoms): 51 s on one H200.", "DD-r²SCAN relaxation and search for lower states, in the DFT code, 3 runs (159 atoms): 58 to 98 s each on one H100.", "r²SCAN relaxation and search for lower states of the perfect supercell, in the DFT code (160 atoms): 311 s on 8 vCPUs (AMD EPYC).", "r²SCAN relaxation and search for lower states, in the DFT code, 3 runs (159 atoms): 595 to 947 s each on 8 vCPUs (AMD EPYC 9755)."]}